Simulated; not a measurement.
{"formula": "BaYInO4", "space_group": "P2_1/c", "property": "Bader charges", "method": {"name": "r²SCAN, with Bader's analysis of the density", "program": "our DFT code", "known_error": "In our tests on over 100 crystals, our DFT code's and VASP's mean charges of an element differed by 0.01 e in the median, and by about 0.3 e at most, in perchlorates, where our DFT code's match a calculation with all the electrons."}, "notes": ["Sites are numbered by element in the order of the structure's list, and are given only where an element's atoms differ by 0.05 e or more.", "A Bader charge is not an oxidation state: in a salt it's usually smaller, and in an alloy it also counts how the atoms share the space.", "Our own script averages the atoms' charges, and gives any maximum of the density on a bond between two like atoms of a non-metal or metalloid to those atoms.", "The remaining notes are on the crystal's structure and ground state.", "The gap in r²SCAN is typically 20 to 30% too narrow, by our tests."], "structure": {"cell": {"a": 8.974, "b": 5.966, "c": 8.287, "beta": 104.37}, "sites": [["Ba", "4e", 0.1497, 0.2481, 0.0376], ["Y", "4e", 0.4596, 0.744, 0.5991], ["In", "4e", 0.1747, 0.7389, 0.2951], ["O", "4e", 0.0168, 0.0113, 0.2316], ["O", "4e", 0.1991, 0.6876, 0.0521], ["O", "4e", 0.3438, 0.0274, 0.8952], ["O", "4e", 0.4109, 0.567, 0.8298]], "relaxed_in": "r²SCAN", "starting_structure": "a guess, made by putting other elements into another crystal's structure, and relaxing or resizing it with learned potentials"}, "values": {"mean_charges_e": {"Ba": 1.56, "Y": 2.2, "In": 1.92, "O": -1.42}, "charges_of_unlike_sites_e": {"O1": -1.39, "O2": -1.39, "O3": -1.43, "O4": -1.46}, "mean_basin_volumes_Å3": {"Ba": 23.7, "Y": 13.0, "In": 11.4, "O": 14.8}}, "ground_state": {"method": "r²SCAN", "program": "our DFT code", "energy_above_hull_meV_per_atom": 0, "magnetic_order": "none"}, "run_times": {"this_property": ["Our DFT code, r²SCAN single point with Bader charges (28 atoms, 100 k-points): 18 s on 16 vCPUs (AMD EPYC)."]}}